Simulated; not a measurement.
{"reaction": "Ru(acac)3 + BH3 → RuH(acac)2 + BH2OC(CH3)(CHC(CH3)(O))", "what": "Exchange of ligands in the gas: acac on Ru changes places with H on the B of BH3.", "abbreviations": {"acac": "acetylacetonate, C5H7O2"}, "about": "One reaction of two uncharged molecules in the gas. The first is a precursor for atomic layer or chemical vapour deposition, a fragment of one or the product of its earlier exchanges, and the other a co-reactant, etchant, by-product or radical that it may meet. Such reactions run where doses overlap, and are only analogues of those on a surface. The reaction was listed by rule, so the same pair may react faster in another way, and its molecules may never have been made. Each is taken as a monomer, though some, such as BH3 and many of Al's, dimerise. Formulas show which atoms are joined, and no multiple bonds.", "method": {"program": "PySCF 2.15.1, in Gaussian basis sets with density fitting. Elements beyond Kr have scalar-relativistic core potentials, and lighter ones no relativity.", "search": "The learned potential OrbMol-v2 searched each molecule's shapes, conformers and spins. It sought the path from random guesses with the bonds half made, and by drawing the free molecules together, and followed each saddle down on both sides. Isomers of one complex are taken to interconvert freely.", "structures": "The lowest few forms of each molecule and the lowest path's saddles were relaxed in ωB97X-D3(BJ), in def2-TZVP with def2-SVP on C and H. So were that path's intermediates, and the reactants' complex and the deepest one where the potential binds them by over 34 kJ/mol, in one whole spin. That functional also gave the harmonic vibrations (by finite differences), the dipoles, the Mayer bond orders and the Hirshfeld charges, whose free atoms are spherical, spin-restricted Hartree–Fock ones.", "energies": "Single points on those structures in def2-TZVPD, with no counterpoise correction. ωB97M-V is the main method, and each molecule has the spin that is lowest in it. Open shells are unrestricted, and so is a singlet saddle, pair's complex or molecule with a partly filled d shell, where ωB97X-D3(BJ) finds that lower. Those states were tested for stability only in that functional, from which the others start. The d⁰ molecules of Cr, Ru and Os were tested too, unless a doubt says otherwise, but are taken as open shells only where all four functionals prefer that by 8 kJ/mol or more, since exact exchange favours it. Other singlet molecules are restricted and untested. r²SCAN has no exact exchange, and usually puts barriers too low. Spin–orbit coupling is left out, but for the levels of free O, OH and halogen atoms, which are from separate first-order PBE0 runs in our DFT code.", "thermal_terms": "Ideal gases at 1 bar, of rigid rotors with unscaled harmonic vibrations, each in one conformer. The entropy of modes under about 100 cm⁻¹ is damped by Grimme's formula. All the methods share these terms.", "rates": "Transition-state theory from the free reactants over each saddle, with Eckart's tunnelling. That is in series with their meeting, as hard spheres 5 Å across, and with the products' parting, by detailed balance with such a meeting (or for a single product, with its falling apart at kT/h). They're forward rates, in the limit of high pressure, with any complex in a steady state. An error of 10 kJ/mol changes one eightfold at 300 °C. The shared entropies' error can be tenfold too, and isn't in the spread."}, "known_errors": ["Against measurements on small molecules, ωB97M-V missed three of our five marks. Its reaction enthalpies are off by 7 kJ/mol on average (8%) in 27 cases with no transition metal, which passed, and by 20 (24%) in 14 with one, which missed. Its 16 rates of abstraction are off threefold on average, which passed. Its 12 other rates are off twentyfold, and their changes between like cases by 106%, which missed. The worst are its only two of transition metals: Ti(NMe2)4 with NH3 is ten million times too slow, for no known reason, and Fe(CO)4 with H2, which changes spin, 20,000 times too fast. Its 20 activation energies are off by 7 kJ/mol (42%), which missed. In that order CCSD(T), which lacks that Ti case, is off by 6%, 16%, elevenfold, eightfold and 21%. Four more cases have no calculated rate. Nearly all the rates are of silanes and germanes, and none is of Mo, W, Ru, Rh or Ir, nor of an exchange between centres, a silylation, an addition to an oxo or a transfer of O.", "In 47 random cases with a rate, most of them small, a separate search from other random starts gave one over ten times higher in 1 (2%), by 300,000 times, and over ten times lower in 2.", "DFT refines only the potential's lowest saddle for a stage, unless that fails. "], "molecules": {"Ru(acac)3": {"spin": "doublet", "reacting_bonds": ["Ru–O 2.00 Å, order 0.58; summed over that group's 2 donor atoms, 1.09"], "charges_e": ["Ru +0.57"], "dipole_D": 0.9, "symmetry_number": 2}, "BH3": {"spin": "singlet", "reacting_bonds": ["B–H 1.20 Å, order 0.98"], "charges_e": ["B +0.18"], "dipole_D": 0.0, "symmetry_number": 6}, "RuH(acac)2": {"spin": "doublet", "reacting_bonds": ["Ru–H 1.53 Å, order 1.00"], "charges_e": ["Ru +0.46"], "dipole_D": 0.69, "symmetry_number": 1}, "BH2OC(CH3)(CHC(CH3)(O))": {"spin": "singlet", "reacting_bonds": ["B–O 1.53 Å, order 0.79; summed over that group's 2 donor atoms, 1.58"], "charges_e": ["B +0.06"], "dipole_D": 5.1, "symmetry_number": 1}}, "reaction_enthalpy_at_298_K_kJ_mol": {"ωB97M-V": -70.4, "PW6B95-D3(BJ)": -87.0, "PBE0-D3(BJ)": -90.8, "r²SCAN-D4": -66.7, "range": "24.1 kJ/mol, 31% of their mean size", "signs": "agree"}, "of_which_zero_point_kJ_mol": 12.0, "reaction_entropy_at_298_K_J_mol_K": 41.9, "ωB97M-V_reaction_free_energy_at_1_bar_kJ_mol": {"100 °C": -86.7, "200 °C": -91.7, "300 °C": -96.7, "400 °C": -101.7}, "paths": [{"whole_spin": "doublet", "tries": 264, "path": "The lowest found. A lower one may exist.", "stages": [{"saddle_between": "the reactants' complex and an intermediate with both the old and the new bonds, by descents on the potential, whose saddle is like this one", "imaginary_mode_cm-1": "185i", "enthalpy_over_the_free_reactants_at_298_K_kJ_mol": {"ωB97M-V": -22.4, "PW6B95-D3(BJ)": -29.2, "PBE0-D3(BJ)": -27.0, "r²SCAN-D4": -26.4, "range": "6.8 kJ/mol, 26% of their mean size", "signs": "agree"}, "of_which_zero_point_kJ_mol": 14.5, "entropy_at_298_K_J_mol_K": -152.0, "parting": ["Ru–O 2.08 Å, order 0.43; summed over that group's 2 donor atoms, 0.63", "B–H 1.24 Å, order 0.79"], "forming": ["Ru–H 2.11 Å, order 0.23", "B–O 1.54 Å, order 0.58"], "other_bonds_between_the_two": ["Ru–B 2.77 Å, order 0.14"], "charge_on_the_first_reactants_atoms_e": 0.33, "spin_on_them": 0.93, "structure_Å": "Ru 0.00 0.00 0.00; C 2.02 -3.26 1.92; H 2.85 -3.90 1.60; H 2.31 -2.72 2.84; H 1.15 -3.89 2.18; C 1.60 -2.27 0.87; O 0.75 -1.42 1.24; C 2.17 -2.36 -0.43; H 2.90 -3.15 -0.60; C 1.87 -1.54 -1.52; C 2.56 -1.77 -2.84; H 3.27 -2.61 -2.80; H 3.10 -0.86 -3.13; H 1.80 -1.97 -3.61; O 1.04 -0.56 -1.55; C -1.20 3.68 2.36; H -0.76 4.67 2.54; H -1.59 3.26 3.30; H -2.05 3.78 1.67; C -0.20 2.75 1.76; O -0.53 1.50 1.66; C 1.05 3.15 1.33; H 1.35 4.19 1.49; C 1.98 2.27 0.72; C 3.38 2.75 0.43; H 3.57 3.75 0.84; H 4.10 2.03 0.86; H 3.53 2.76 -0.66; O 1.74 1.08 0.38; C -3.01 -2.31 -1.94; H -2.35 -3.14 -2.22; H -3.70 -2.09 -2.76; H -3.57 -2.62 -1.05; C -2.16 -1.11 -1.58; O -1.30 -1.36 -0.66; C -2.38 0.11 -2.22; H -3.17 0.13 -2.97; C -1.69 1.32 -1.98; C -2.11 2.56 -2.73; H -2.57 3.26 -2.02; H -1.22 3.05 -3.15; H -2.83 2.34 -3.53; O -0.74 1.49 -1.17; B -1.94 0.87 1.77; H -2.21 0.64 2.93; H -2.75 1.55 1.17; H -1.73 -0.20 1.19"}, {"saddle_between": "an intermediate with both the old and the new bonds and the products' complex, by descents on the potential, whose saddle is like this one", "imaginary_mode_cm-1": "152i", "enthalpy_over_the_free_reactants_at_298_K_kJ_mol": {"ωB97M-V": -19.3, "PW6B95-D3(BJ)": -33.3, "PBE0-D3(BJ)": -34.8, "r²SCAN-D4": -28.1, "range": "15.5 kJ/mol, 54% of their mean size", "signs": "agree"}, "of_which_zero_point_kJ_mol": 17.2, "entropy_at_298_K_J_mol_K": -166.7, "parting": ["Ru–O 2.48 Å, order 0.25", "B–H 1.34 Å, order 0.57"], "forming": ["Ru–H 1.70 Å, order 0.40", "B–O 1.45 Å, order 0.87"], "other_bonds_between_the_two": ["Ru–B 2.23 Å, order 0.43", "Ru–H 1.90 Å, order 0.25"], "charge_on_the_first_reactants_atoms_e": 0.15, "spin_on_them": 0.91, "structure_Å": "Ru 0.00 0.00 0.00; C 3.90 1.79 -0.20; H 3.94 1.99 -1.28; H 3.63 2.74 0.30; H 4.89 1.47 0.15; C 2.82 0.78 0.08; O 1.71 1.03 -0.45; C 3.13 -0.36 0.87; H 4.15 -0.45 1.25; C 2.26 -1.42 1.11; C 2.75 -2.65 1.84; H 3.79 -2.55 2.17; H 2.65 -3.52 1.18; H 2.10 -2.82 2.71; O 1.03 -1.50 0.74; C -4.19 -0.91 -2.69; H -5.22 -0.77 -2.33; H -3.90 -1.96 -2.57; H -4.14 -0.68 -3.76; C -3.19 -0.05 -1.94; O -2.00 -0.20 -2.46; C -3.65 0.75 -0.92; H -4.74 0.73 -0.82; C -3.00 1.61 0.04; C -3.94 2.45 0.89; H -4.45 1.79 1.61; H -4.71 2.94 0.28; H -3.36 3.20 1.45; O -1.79 1.70 0.28; C -0.23 1.26 4.09; H -0.43 2.34 3.94; H -0.83 0.90 4.94; H 0.84 1.16 4.32; C -0.54 0.53 2.81; O 0.23 0.82 1.84; C -1.62 -0.37 2.78; H -2.17 -0.50 3.71; C -2.09 -1.11 1.67; C -3.30 -2.00 1.84; H -3.68 -2.01 2.87; H -4.09 -1.65 1.16; H -3.03 -3.02 1.53; O -1.61 -1.10 0.49; B -0.64 0.17 -2.13; H 0.03 0.30 -3.12; H -0.51 1.19 -1.39; H -0.08 -0.85 -1.48"}], "lowest_complexes_found": [{"what": "the products' complex", "enthalpy_over_the_free_reactants_at_298_K_kJ_mol": {"ωB97M-V": -117.6, "PW6B95-D3(BJ)": -129.6, "PBE0-D3(BJ)": -134.5, "r²SCAN-D4": -108.3, "range": "26.2 kJ/mol, 21% of their mean size", "signs": "agree"}, "entropy_at_298_K_J_mol_K": -148.9, "parting": ["Ru–O 4.40 Å, order 0.00", "B–H 4.47 Å, order 0.00"], "forming": ["Ru–H 1.52 Å, order 0.99", "B–O 1.53 Å, order 0.79; summed over that group's 2 donor atoms, 1.57"], "charge_on_the_first_reactants_atoms_e": 0.23, "spin_on_them": 1.01}, {"what": "the reactants' complex", "enthalpy_over_the_free_reactants_at_298_K_kJ_mol": {"ωB97M-V": -73.0, "PW6B95-D3(BJ)": -77.1, "PBE0-D3(BJ)": -75.0, "r²SCAN-D4": -74.1, "range": "4.1 kJ/mol, 5% of their mean size", "signs": "agree"}, "entropy_at_298_K_J_mol_K": -156.2, "parting": ["Ru–O 2.02 Å, order 0.54; summed over that group's 2 donor atoms, 0.80", "B–H 1.21 Å, order 0.95"], "forming": ["Ru–H 3.02 Å, order 0.00", "B–O 1.64 Å, order 0.47"], "charge_on_the_first_reactants_atoms_e": 0.38, "spin_on_them": 0.99}, {"what": "an intermediate with both the old and the new bonds", "enthalpy_over_the_free_reactants_at_298_K_kJ_mol": {"ωB97M-V": -66.9, "PW6B95-D3(BJ)": -76.0, "PBE0-D3(BJ)": -81.7, "r²SCAN-D4": -76.1, "range": "14.8 kJ/mol, 20% of their mean size", "signs": "agree"}, "entropy_at_298_K_J_mol_K": -157.0, "parting": ["Ru–O 2.02 Å, order 0.49", "B–H 1.30 Å, order 0.56"], "forming": ["Ru–H 1.68 Å, order 0.43", "B–O 1.50 Å, order 0.83"], "other_bonds_between_the_two": ["Ru–B 2.57 Å, order 0.27"], "charge_on_the_first_reactants_atoms_e": 0.25, "spin_on_them": 1.0}]}], "rates": {"°C": [100, 200, 300, 400], "log10_rate_constant_cm3_per_molecule_and_s": {"ωB97M-V": [-12.5, -12.9, -13.1, -13.3], "PW6B95-D3(BJ)": [-10.7, -11.5, -12.0, -12.3], "PBE0-D3(BJ)": [-10.8, -11.5, -12.0, -12.3], "r²SCAN-D4": [-11.3, -12.0, -12.4, -12.7], "range": [1.8, 1.4, 1.1, 1.0]}, "ωB97M-V_log10_chance_per_collision": [-3.2, -3.7, -4.0, -4.2], "ωB97M-V_limited_at_300_°C_by": "a saddle", "ωB97M-V_tunnelling_factor_at_the_highest_saddle": [1.0, 1.0, 1.0, 1.0]}, "doubts": ["Some of these results are doubtful; see the notes after them."], "notes_on_the_results": {"doubts": ["Its highest saddle lies below the free reactants in electronic energy, where transition-state theory overstates the rate. No barrier was sought on the way into the complex before it."]}, "run_times": ["search over shapes, conformers and spins, with the learned potential OrbMol-v2, 2 runs (30 to 43 atoms): 110 to 239 s each on 16 vCPUs (AMD EPYC).", "ωB97X-D3(BJ) relaxations and vibrations, and single points in four functionals, in PySCF (43 atoms): 23,946 s on 32 vCPUs (AMD EPYC).", "search over shapes, conformers and spins, with the learned potential OrbMol-v2, 2 runs (4 to 17 atoms): 12 to 53 s each on 4 vCPUs (AMD EPYC, Intel Xeon).", "ωB97X-D3(BJ) relaxations and vibrations, and single points in four functionals, in PySCF (4 atoms): 14 s on 4 vCPUs (AMD EPYC).", "ωB97X-D3(BJ) relaxations and vibrations, and single points in four functionals, in PySCF (30 atoms): 10,608 s on 16 vCPUs (AMD EPYC).", "ωB97X-D3(BJ) relaxations and vibrations, and single points in four functionals, in PySCF (17 atoms): 438 s on 8 vCPUs (AMD EPYC).", "search for a reaction's path, with the learned potential OrbMol-v2 (47 atoms): 4,391 s on 16 vCPUs (Intel Xeon).", "ωB97X-D3(BJ) saddle search and vibrations, and single points in four functionals, in PySCF, 2 runs (47 atoms): 34,303 to 51,456 s each on 32 vCPUs (AMD EPYC, Intel Xeon).", "ωB97X-D3(BJ) relaxation of a complex, its vibrations, and single points in four functionals, in PySCF, 3 runs (47 atoms): 34,425 to 42,509 s each on 32 vCPUs (AMD EPYC, Intel Xeon).", "search for a reaction's path, with the learned potential OrbMol-v2 (47 atoms): 3,060 s on 32 vCPUs (AMD EPYC)."]}